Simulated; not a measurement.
{"formula": "Sr3Zn2Ge3", "space_group": "Cmcm", "property": "Bader charges", "method": {"name": "r²SCAN, with Bader's analysis of the density", "program": "our DFT code", "known_error": "In our tests on over 100 crystals, our DFT code's and VASP's mean charges of an element differed by 0.01 e in the median, and by about 0.3 e at most, in perchlorates, where our DFT code's match a calculation with all the electrons."}, "notes": ["Sites are numbered by element in the order of the structure's list, and are given only where an element's atoms differ by 0.05 e or more.", "A Bader charge is not an oxidation state: in a salt it's usually smaller, and in an alloy it also counts how the atoms share the space.", "Our own script averages the atoms' charges, and gives any maximum of the density on a bond between two like atoms of a non-metal or metalloid to those atoms.", "Electrons between the atoms, as in an electride, count as an atom's unless the density has a maximum there."], "values": {"mean_charges_e": {"Sr": 1.32, "Zn": -0.14, "Ge": -1.23}, "charges_of_unlike_sites_e": {"Ge1": -1.66, "Ge2": -1.01}, "mean_basin_volumes_Å3": {"Sr": 20.2, "Zn": 20.0, "Ge": 31.2}}, "structure": {"cell": {"a": 4.701, "b": 10.881, "c": 15.183}, "sites": [["Sr", "4c", 0, 0.1193, 0.25], ["Sr", "8f", 0, 0.4027, 0.1087], ["Zn", "8f", 0, 0.2929, 0.5939], ["Ge", "4c", 0, 0.8145, 0.25], ["Ge", "8f", 0, 0.1125, 0.033]], "relaxed_in": "r²SCAN", "starting_structure": "a guess, made by putting other elements into a known structure and scaling its cell"}, "ground_state": {"method": "r²SCAN", "program": "our DFT code", "energy_above_hull_meV_per_atom": 79, "magnetic_order": "none"}, "run_times": {"this_property": ["Our DFT code, r²SCAN single point with Bader charges (16 atoms, 288 k-points): 21 s on 16 vCPUs (Intel Xeon)."]}}